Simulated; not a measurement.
{"reaction": "RhCl3 + HBr → RhHBrCl3", "what": "Oxidative addition in the gas: the metal inserts into the Br–H bond of HBr.", "about": "One reaction of two uncharged molecules in the gas. The first is a precursor for atomic layer or chemical vapour deposition, a fragment of one or the product of its earlier exchanges, and the other a co-reactant, etchant, by-product or radical that it may meet. Such reactions run where doses overlap, and are only analogues of those on a surface. The reaction was listed by rule, so the same pair may react faster in another way, and its molecules may never have been made. Each is taken as a monomer, though some, such as BH3 and many of Al's, dimerise. Formulas show which atoms are joined, and no multiple bonds.", "method": {"program": "PySCF 2.15.1, in Gaussian basis sets with density fitting. Elements beyond Kr have scalar-relativistic core potentials, and lighter ones no relativity.", "search": "The learned potential OrbMol-v2 searched each molecule's shapes, conformers and spins. It sought the path from random guesses with the bonds half made, and by drawing the free molecules together, and followed each saddle down on both sides. Isomers of one complex are taken to interconvert freely.", "structures": "The lowest few forms of each molecule and the lowest path's saddles were relaxed in ωB97X-D3(BJ), in def2-TZVP with def2-SVP on C and H. So were that path's intermediates, and the reactants' complex and the deepest one where the potential binds them by over 34 kJ/mol, in one whole spin. That functional also gave the harmonic vibrations (by finite differences), the dipoles, the Mayer bond orders and the Hirshfeld charges, whose free atoms are spherical, spin-restricted Hartree–Fock ones.", "energies": "Single points on those structures in def2-TZVPD, with no counterpoise correction. ωB97M-V is the main method, and each molecule has the spin that is lowest in it. Open shells are unrestricted, and so is a singlet saddle, pair's complex or molecule with a partly filled d shell, where ωB97X-D3(BJ) finds that lower. Those states were tested for stability only in that functional, from which the others start. The d⁰ molecules of Cr, Ru and Os were tested too, unless a doubt says otherwise, but are taken as open shells only where all four functionals prefer that by 8 kJ/mol or more, since exact exchange favours it. Other singlet molecules are restricted and untested. r²SCAN has no exact exchange, and usually puts barriers too low. Spin–orbit coupling is left out, but for the levels of free O, OH and halogen atoms, which are from separate first-order PBE0 runs in our DFT code.", "CCSD(T)": "On restricted Hartree–Fock orbitals with a frozen core, in def2-TZVPP, plus MP2's change on going to def2-QZVPP. It isn't extrapolated to a complete basis. Transition metals' outer s and p shells, and the d shells of Ga to Br and In to I, are correlated in these valence bases with no counterpoise correction, which overbinds their saddles and complexes (by up to 26 kJ/mol, or 39%, in a few tests in MP2).", "thermal_terms": "Ideal gases at 1 bar, of rigid rotors with unscaled harmonic vibrations, each in one conformer. The entropy of modes under about 100 cm⁻¹ is damped by Grimme's formula. All the methods share these terms.", "rates": "Transition-state theory from the free reactants over each saddle, with Eckart's tunnelling. That is in series with their meeting, as hard spheres 5 Å across, and with the products' parting, by detailed balance with such a meeting (or for a single product, with its falling apart at kT/h). They're forward rates, in the limit of high pressure, with any complex in a steady state. An error of 10 kJ/mol changes one eightfold at 300 °C. The shared entropies' error can be tenfold too, and isn't in the spread."}, "known_errors": ["Against measurements on small molecules, ωB97M-V missed three of our five marks. Its reaction enthalpies are off by 7 kJ/mol on average (8%) in 27 cases with no transition metal, which passed, and by 20 (24%) in 14 with one, which missed. Its 16 rates of abstraction are off threefold on average, which passed. Its 12 other rates are off twentyfold, and their changes between like cases by 106%, which missed. The worst are its only two of transition metals: Ti(NMe2)4 with NH3 is ten million times too slow, for no known reason, and Fe(CO)4 with H2, which changes spin, 20,000 times too fast. Its 20 activation energies are off by 7 kJ/mol (42%), which missed. In that order CCSD(T), which lacks that Ti case, is off by 6%, 16%, elevenfold, eightfold and 21%. Four more cases have no calculated rate. Nearly all the rates are of silanes and germanes, and none is of Mo, W, Ru, Rh or Ir, nor of an exchange between centres, a silylation, an addition to an oxo or a transfer of O.", "In 47 random cases with a rate, most of them small, a separate search from other random starts gave one over ten times higher in 1 (2%), by 300,000 times, and over ten times lower in 2.", "DFT refines only the potential's lowest saddle for a stage, unless that fails. "], "molecules": {"RhCl3": {"spin": "singlet", "other_spins_over_it_kJ_mol": {"triplet": {"ωB97M-V": 8.6, "PW6B95-D3(BJ)": -3.1, "PBE0-D3(BJ)": -10.5, "r²SCAN-D4": -22.6}, "quintet": {"ωB97M-V": 30.4, "PW6B95-D3(BJ)": 22.2, "PBE0-D3(BJ)": 11.1, "r²SCAN-D4": -10.9}}, "charges_e": ["Rh +0.47"], "dipole_D": 2.44, "symmetry_number": 3}, "HBr": {"spin": "singlet", "reacting_bonds": ["Br–H 1.42 Å, order 0.99"], "charges_e": ["Br -0.10"], "dipole_D": 0.95, "symmetry_number": 1}, "RhHBrCl3": {"spin": "triplet", "other_spins_over_it_kJ_mol": {"singlet, as one determinant that mixes spins (⟨S²⟩ is 1.01 in ωB97M-V), so the pure spin's gap can be twice this": {"ωB97M-V": 5.0, "PW6B95-D3(BJ)": 4.9, "PBE0-D3(BJ)": 5.0, "r²SCAN-D4": 4.4}}, "reacting_bonds": ["Rh–Br 2.46 Å, order 0.62", "Rh–H 1.48 Å, order 0.92"], "charges_e": ["Rh +0.40"], "dipole_D": 1.89, "symmetry_number": 1}}, "the_parted_bond_in_the_product": "Br–H 2.90 Å, order 0.00", "reaction_enthalpy_at_298_K_kJ_mol": {"ωB97M-V": 40.8, "PW6B95-D3(BJ)": 16.6, "PBE0-D3(BJ)": 5.3, "r²SCAN-D4": -18.8, "CCSD(T)": 24.2, "range": "59.6 kJ/mol, 282% of their mean size", "signs": "differ"}, "of_which_zero_point_kJ_mol": 7.8, "reaction_entropy_at_298_K_J_mol_K": -127.8, "ωB97M-V_reaction_free_energy_at_1_bar_kJ_mol": {"100 °C": 88.5, "200 °C": 101.1, "300 °C": 113.6, "400 °C": 126.0}, "paths": [{"whole_spin": "singlet", "tries": 240, "path": "None was found, which doesn't show that the reaction is slow.", "lowest_complexes_found": [{"what": "the reactants' complex", "enthalpy_over_the_free_reactants_at_298_K_kJ_mol": {"ωB97M-V": -50.6, "PW6B95-D3(BJ)": -48.1, "PBE0-D3(BJ)": -50.8, "r²SCAN-D4": -49.8, "range": "2.7 kJ/mol, 5% of their mean size", "signs": "agree"}, "entropy_at_298_K_J_mol_K": -123.2, "parting": ["Br–H 1.43 Å, order 0.93"], "forming": ["Rh–Br 2.59 Å, order 0.45", "Rh–H 2.96 Å, order 0.00"], "charge_on_the_first_reactants_atoms_e": -0.21}]}, {"whole_spin": "triplet", "tries": 192, "path": "The lowest found. A lower one may exist.", "stages": [{"saddle_between": "the reactants' complex and the product, by descents in DFT", "imaginary_mode_cm-1": "628i", "enthalpy_over_the_free_reactants_at_298_K_kJ_mol": {"ωB97M-V": 78.6, "PW6B95-D3(BJ)": 56.9, "PBE0-D3(BJ)": 45.8, "r²SCAN-D4": 26.6, "CCSD(T)": 63.7, "range": "52.0 kJ/mol, 96% of their mean size", "signs": "agree"}, "of_which_zero_point_kJ_mol": 1.5, "entropy_at_298_K_J_mol_K": -127.6, "parting": ["Br–H 1.91 Å, order 0.29"], "forming": ["Rh–Br 2.39 Å, order 0.82", "Rh–H 1.55 Å, order 0.67"], "charge_on_the_first_reactants_atoms_e": 0.04, "spin_on_them": 2.0, "structure_Å": "Rh 0.00 0.00 0.00; Cl 0.17 -0.22 2.32; Cl 1.39 1.67 -0.27; Cl -1.53 -1.48 0.89; Br -0.52 -0.24 -2.32; H -1.06 0.79 -0.81"}]}], "rates": {"whole_spin": "triplet", "caution": "The singlet path has no rate, and may lie lower, so the real rate may be far higher than the one given.", "°C": [100, 200, 300, 400], "log10_rate_constant_cm3_per_molecule_and_s": {"ωB97M-V": [-24.0, -21.5, -19.9, -18.7], "PW6B95-D3(BJ)": [-20.9, -19.1, -17.9, -17.0], "PBE0-D3(BJ)": [-19.4, -17.9, -16.9, -16.1], "r²SCAN-D4": [-16.7, -15.8, -15.1, -14.6], "CCSD(T)": [-21.9, -19.9, -18.5, -17.5], "range": [7.3, 5.7, 4.8, 4.1]}, "ωB97M-V_log10_chance_per_collision": [-14.4, -12.0, -10.4, -9.3], "ωB97M-V_limited_at_300_°C_by": "a saddle", "ωB97M-V_tunnelling_factor_at_the_highest_saddle": [1.3, 1.2, 1.1, 1.1]}, "doubts": ["A single product has to lose its energy in collisions, so at a reactor's low pressure the rate can be far lower, or the product may fall apart in another way.", "The singlet path has no rate, and may lie lower, so the real rate may be far higher than the one given.", "Some of these results are doubtful; see the notes after them."], "notes_on_the_results": {"doubts": ["RhCl3 is lower as a triplet in PW6B95-D3(BJ) (3 kJ/mol) and PBE0-D3(BJ) (10 kJ/mol) and r²SCAN-D4 (23 kJ/mol), but every method's values are for the singlet.", "RhCl3 is lower as a quintet in r²SCAN-D4 (11 kJ/mol), but every method's values are for the singlet.", "In ωB97X-D3(BJ) RhHBrCl3 has a singlet form at least 108 kJ/mol lower, in which a new Cl–H bond has formed and a ligand has left the Rh, so it may not last.", "The rate is the triplet path's, which the reactants in their lowest spins can reach only by a change of spin. That crossing wasn't calculated, and can make it far slower."]}, "run_times": ["search over shapes, conformers and spins, with the learned potential OrbMol-v2, 3 runs (2 to 6 atoms): 14 to 26 s each on 4 vCPUs (AMD EPYC).", "ωB97X-D3(BJ) relaxations and vibrations, and single points in four functionals, in PySCF, 2 runs (4 to 6 atoms): 2,170 to 8,941 s each on 16 vCPUs (AMD EPYC).", "ωB97X-D3(BJ) relaxations and vibrations, and single points in four functionals, in PySCF (2 atoms): 10 s on 4 vCPUs (AMD EPYC).", "search for a reaction's path, with the learned potential OrbMol-v2, 4 runs (6 atoms): 103 to 309 s each on 16 vCPUs (AMD EPYC, Intel Xeon).", "ωB97X-D3(BJ) relaxation of a complex, its vibrations, and single points in four functionals, in PySCF (6 atoms): 242 s on 8 vCPUs (AMD EPYC).", "ωB97X-D3(BJ) saddle search and vibrations, and single points in four functionals, in PySCF (6 atoms): 3,066 s on 8 vCPUs (AMD EPYC).", "CCSD(T) in a triple-zeta basis, and MP2 in that and a quadruple-zeta one, in PySCF, 2 runs (6 atoms): 6,664 to 9,490 s each on 16 vCPUs (AMD EPYC).", "CCSD(T) in a triple-zeta basis, and MP2 in that and a quadruple-zeta one, in PySCF (4 atoms): 411 s on 8 vCPUs (AMD EPYC).", "CCSD(T) in a triple-zeta basis, and MP2 in that and a quadruple-zeta one, in PySCF (2 atoms): 6 s on 4 vCPUs (AMD EPYC)."]}